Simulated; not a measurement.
{"formula": "Ba6Tc2ON6", "space_group": "R-3", "property": "plasma frequency and Fermi velocity", "method": {"name": "r²SCAN", "program": "The DFT code and BoltzTraP2 26.3.1", "known_error": "In our tests on 28 metals, its plasma frequencies missed the measured ones by 13% in the median and were mostly too high, most of all in the magnets Fe and FeSn, at 1.7 and 2.6 times the measured."}, "notes": ["BoltzTraP2 interpolated the bands from 938 irreducible k-points. The sums over the Fermi surface are at 300 K, without spin–orbit coupling, averaged over magnetic domains. The plasma frequency is Drude's, unscreened. All electrons are taken to have one mean free path λ, which isn't calculated. Correlations that make electrons heavier are left out.", "These are the figures of the magnetic order that is given, and can change much with that order.", "The remaining notes are on the crystal's structure and ground state.", "r²SCAN can give a metal moments that are too large, or that the real one lacks, and can choose the wrong order."], "caution": "The crystal's structure or ground state is in some doubt; see the notes after the results.", "values": {"plasma_frequency_eV": 0.71, "rms_fermi_velocity_1e5_m_per_s": 1.04, "resistivity_times_mean_free_path_1e-16_ohm_m2": 114, "lowest_plasma_frequency_eV": 0.61, "highest_plasma_frequency_eV": 0.87, "resistivity_times_mean_free_path_along_best_axis_1e-16_ohm_m2": 79.6, "resistivity_times_mean_free_path_along_worst_axis_1e-16_ohm_m2": 146, "spin_polarisation_of_current_percent": 100}, "structure": {"cell": {"a": 8.12, "c": 17.305}, "sites": [["Ba", "18f", 0.0162, 0.4296, 0.7489], ["Tc", "6c", 0, 0, 0.2509], ["O", "3a", 0, 0, 0], ["N", "18f", 0.0052, 0.2246, 0.2481]], "relaxed_in": "r²SCAN", "starting_structure": "a guess, made by putting other elements into another crystal's structure, and relaxing or resizing it with learned potentials"}, "ground_state": {"method": "r²SCAN", "program": "dft", "energy_above_hull_meV_per_atom": 3, "magnetic_order": "ferromagnetic"}, "notes_on_the_results": {"notes": ["The plasma frequency is 0.61 eV in the ab plane and 0.87 along c, with a root mean square of 0.71.", "The resistivity times λ is 146 × 10⁻¹⁶ Ω m² in the ab plane and 79.6 along c, with a harmonic mean of 114.", "The mean plasma frequency is 0.70 eV for the majority spin and 0.02 eV for the minority spin, which add in squares. In these sums the two spins have 0.38 and 0.00 states per eV and atom. With one relaxation time, the current's spin polarisation is 100%, in favour of the majority spin.", "The remaining notes are on the crystal's structure and ground state.", "A distortion to a lower symmetry strains the crystal by up to 0.3% and shifts atoms by up to 0.02 Å, which is averaged out in the structure that is given.", "The ground state's Fermi level lies about 0.9 eV above a gap of about 0.8 eV, with 2 electrons between them for every 15 atoms."]}, "run_times": {"this_property": ["r²SCAN single point with band energies, 6 runs (15 atoms, 252 k-points, spin-polarised): from 35 s (bands at 128 k-points) to 2.1 min (bands at 469 k-points) on 16 vCPUs, summing to 8.7 min.", "BoltzTraP2, band interpolation and Boltzmann transport, 3 runs (15 atoms, 8 bands): from 3 s (128 irreducible k-points) to 6 s (938 irreducible k-points) on 4 vCPUs (AMD EPYC), summing to 12 s.", "Together these used 2.3 vCPU-hours."]}}